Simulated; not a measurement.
{"formula": "La2Ni8Sb", "space_group": "Amm2", "property": "orbital make-up of the electronic states", "method": {"name": "r²SCAN, with Löwdin's projections of the states", "program": "our DFT code", "known_error": "In our tests on 61 crystals, our DFT code and VASP agreed within 0.05 eV on a centre and 1 point on a share nine times in ten, but another choice of orbitals often changes a share by 10 to 60% of itself, and typically moves a centre by 0.1 eV, or by 0.3 for an early metal's d and 0.7 for a metal's p."}, "notes": ["Our DFT code projects the states on free atoms' orbitals, made orthogonal by Löwdin's method, and our own script averages over energy, so counts and shares are approximate.", "A shell's centre is the mean energy of the middle 80% of its filled states, over all its element's atoms, and its marks are the means around their 10% and 90% points. Its count includes its share of the bonds, so a formally empty shell has one too.", "Energies are from the Fermi level, and states are counted down to −12 eV, or −17 for La 5d, Sb 5s and Sb 5p. A shell may have gaps between its marks, so its centre is a mean and needn't be a level. Weight in a distant band can pull a mark far out, and the centre too.", "Densities of states are of both spins, and are converged to about 5%, except beside narrow peaks and in dips. Those at the Fermi level are averaged over about 0.1 eV, so beside a steep edge they take in its tail.", "The rest of the states lies in shells that aren't named, such as most elements' outer s, or in no orbital, as between the atoms. Most metals' empty p shells aren't projected on, so their neighbours' counts and shares take in part of that weight.", "The d shell of La is wide enough to take in part of the neighbours' states, so its weight in the filled states and at the Fermi level can be too high.", "The f shell of La is empty in the free atom, so its count is mixed in from other states, and its weight in the filled states and at the Fermi level depends much on the projection.", "These states are calculated without spin–orbit coupling, which would split Sb 5p."], "caution": "The crystal's structure or ground state is in some doubt; see the notes after the results.", "values": {"filled_shells": {"La 5d": {"electrons_per_atom": 2.4, "centre_eV": -2.69, "lower_mark_eV": -5.4, "upper_mark_eV": -0.7}, "La 4f": {"electrons_per_atom": 0.2, "centre_eV": -1.72, "lower_mark_eV": -3.5, "upper_mark_eV": -0.4}, "Ni 3d": {"electrons_per_atom": 8.9, "centre_eV": -1.77, "lower_mark_eV": -3.2, "upper_mark_eV": -0.6}, "Sb 5s": {"electrons_per_atom": 1.5, "centre_eV": -10.54, "lower_mark_eV": -11.1, "upper_mark_eV": -6.0}, "Sb 5p": {"electrons_per_atom": 3.7, "centre_eV": -4.09, "lower_mark_eV": -6.0, "upper_mark_eV": -1.2}}, "states_at_the_fermi_level_per_eV_per_atom": 0.71, "mean_states_per_eV_per_atom_in_ranges_from_the_fermi_level": {"−1.5 to 0 eV": 2.05, "−0.3 to 0 eV": 0.82, "0 to 0.3 eV": 0.63, "0 to 1.5 eV": 0.58}, "shares_at_the_fermi_level_percent": {"Ni 3d": 74, "La 5d": 9, "Sb 5p": 4, "La 4f": 1, "the rest": 11}, "states_at_the_fermi_level_per_eV_per_atom_of_its_element": {"La 5d": 0.34, "La 4f": 0.045, "Ni 3d": 0.73, "Sb 5s": 0.033, "Sb 5p": 0.35}}, "structure": {"cell": {"a": 4.023, "b": 17.119, "c": 5.042}, "sites": [["La", "4d", 0, 0.1281, 0], ["Ni", "2a", 0, 0, 0.4376], ["Ni", "2b", 0.5, 0, 0.192], ["Ni", "4d", 0, 0.2102, 0.491], ["Ni", "4e", 0.5, 0.1274, 0.4729], ["Ni", "4e", 0.5, 0.2509, 0.2366], ["Sb", "2b", 0.5, 0, 0.7125]], "relaxed_in": "r²SCAN", "starting_structure": "a guess, made by putting other elements into a structure that a learned potential had relaxed, and scaling its cell"}, "ground_state": {"method": "r²SCAN", "program": "our DFT code", "energy_above_hull_meV_per_atom": 125, "magnetic_order": "antiferromagnetic", "kind_of_order_is_decided_in_this_method": false}, "notes_on_the_results": {"notes": ["Within 1.5 eV of the Fermi level the density of states, per eV and atom and averaged over about 0.1 eV, is highest (2.99) at −0.90 eV. Within 1.5 eV of the Fermi level it is lowest (0.47) at +0.60 eV.", "The remaining notes are on the crystal's structure and ground state.", "The magnetic order is undecided, since the lowest states are too close to rank with confidence. DFT often gives a metal weak moments that the real one lacks, so this one's may not be real."]}, "run_times": {"this_property": ["Our DFT code, r²SCAN single point with density of states (22 atoms, 189 k-points, 832-point k-mesh for the density of states, spin-polarised): 18 min on 16 vCPUs (Intel Xeon)."]}}